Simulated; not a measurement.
{"series": "Single impacts of Kr at 25 eV on a monolayer of WSe₂, along the normal", "what_changes": "the aim", "about": "These values are gathered from the members' own records, and the series may have further members that aren't given here. A pair of members is compared in the methods that have both. The methods disagree on it if two put it in opposite orders, each by more than any stated margin, and it's otherwise too close to tell if one is within that margin. Signs are counted likewise. A percentage is null where the mean size is within the margin. Agreement between methods doesn't show that they're right.", "quantities": [{"quantity": "the share of its energy that the projectile takes away, in %", "methods_and_checks": ["Each value is from one trajectory of a neutral atom into a slab at rest, by Born–Oppenheimer dynamics in VASP in the functional that is named. It hasn't been checked against measurements. The periodic cells are small, which can change what leaves and the damage. Such cells were tested against much larger ones with Ar, on a learned potential. Where either cell lost an atom off its top, both lost as many in about 70%. The counts of broken bonds differed by 28% of their mean. Bonds are judged by distance."], "members": [{"member": "a point 0.1 Å from the highest W atom", "note": "In r²SCAN: The Kr is reflected, and keeps 4.02 eV (16.1% of its energy). Nothing else leaves within 702 fs. No bond is left broken or new. Its own record lists a doubt.", "r²SCAN": 16.1}, {"member": "point 1 of an evenly scattered sequence", "note": "In r²SCAN: The Kr is reflected, and keeps 2.72 eV (10.9% of its energy). Nothing else leaves within 509 fs. No bond is left broken or new. Its own record lists a doubt.", "r²SCAN": 10.9}]}, {"quantity": "the projectile's greatest depth beneath the host's highest atom, in Å", "methods_and_checks": ["Each value is from one trajectory of a neutral atom into a slab at rest, by Born–Oppenheimer dynamics in VASP in the functional that is named. It hasn't been checked against measurements."], "members": [{"member": "a point 0.1 Å from the highest W atom", "note": "Its own record lists a doubt.", "r²SCAN": -0.37}, {"member": "point 1 of an evenly scattered sequence", "note": "Its own record lists a doubt.", "r²SCAN": -1.13}]}, {"quantity": "the greatest kinetic energy of any of the slab's atoms, in eV", "methods_and_checks": ["Each value is from one trajectory of a neutral atom into a slab at rest, by Born–Oppenheimer dynamics in VASP in the functional that is named. It hasn't been checked against measurements."], "members": [{"member": "a point 0.1 Å from the highest W atom", "note": "Its own record lists a doubt.", "r²SCAN": 3.08}, {"member": "point 1 of an evenly scattered sequence", "note": "Its own record lists a doubt.", "r²SCAN": 10.92}]}, {"quantity": "the potential energy at the step with the greatest force on the projectile, in eV", "methods_and_checks": ["Single points in VASP on structures from one r²SCAN trajectory for each member, counted from the slab at rest and the projectile far away. All the methods share those structures, and what an impact leaves is partly chance, so their agreement doesn't make a jump between members a trend. No such energy has been checked against a measurement."], "members": [{"member": "a point 0.1 Å from the highest W atom", "note": "Its own record lists a doubt.", "r²SCAN": 14.7, "r²SCAN+rVV10": 14.48, "PBEsol": 13.41, "RPBE": 15.04}, {"member": "point 1 of an evenly scattered sequence", "note": "Its own record lists a doubt.", "r²SCAN": 12.83, "r²SCAN+rVV10": 12.63, "PBEsol": 12.11, "RPBE": 13.34, "HSE06": 12.86}], "agreement": {"margin": 0.2, "all methods": {"on_each_member's_sign": {"agree": 2, "disagree": 0}, "on_each_pair's_order": {"agree": 1, "disagree": 0}}, "r²SCAN+rVV10 against r²SCAN": {"on_each_member's_sign": {"agree": 2, "disagree": 0}, "on_each_pair's_order": {"agree": 1, "disagree": 0}, "mean_difference": -0.21, "mean_absolute_difference_as_percent_of_the_mean_size": 1.5, "mean_absolute_difference_in_changes_between_members_as_percent_of_their_mean_size": 1.1}, "PBEsol against r²SCAN": {"on_each_member's_sign": {"agree": 2, "disagree": 0}, "on_each_pair's_order": {"agree": 1, "disagree": 0}, "mean_difference": -1.0, "mean_absolute_difference_as_percent_of_the_mean_size": 7.3, "mean_absolute_difference_in_changes_between_members_as_percent_of_their_mean_size": 30.5}, "RPBE against r²SCAN": {"on_each_member's_sign": {"agree": 2, "disagree": 0}, "on_each_pair's_order": {"agree": 1, "disagree": 0}, "mean_difference": 0.425, "mean_absolute_difference_as_percent_of_the_mean_size": 3.1, "mean_absolute_difference_in_changes_between_members_as_percent_of_their_mean_size": 9.1}}}]}